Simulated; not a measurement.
{"property": "segregation of a dopant, solute or vacancy to a planar fault", "host": "Si", "host_structure": "diamond-cubic", "fault": "coherent twin boundary on (1 1 1)", "guest": "B on a site of Si, neutral, with its carrier, as in a heavily doped crystal", "series": ["Guests on sites of Si at the coherent twin boundary on (1 1 1) in diamond-cubic Si"], "definition": "A segregation energy is that of the cell with the guest at a site, less that with it at the reference, 8.2 Å from the fault's middle. A negative one means that the fault binds the guest. The record is for this charge alone, which needn't be the stable one. The dopant's carrier stays in the cell, at 1.7×10²⁰ per cm³, so a shallow one stands for a heavily doped crystal, and not for a lone neutral dopant.", "method": "r²SCAN in VASP 6.6.1, with plane waves and PAW, in a fixed periodic cell of 288 sites, in which the faults lie 19 Å apart and the guest 13.3 Å from its images. The learned potential PET-MAD, which knows no charge, relaxed 24 starts, with the guest or its neighbours pushed off each site. r²SCAN relaxed every atom, from each ideal site, shaken and without symmetry. It took the PAW files Si and B, and our own optimiser moved the atoms. Any Bader charges are critic2's, on VASP's grid, and any moments are within the PAW spheres. The plane waves had a cutoff of 400 eV, with Gaussian smearing of 0.05 eV, and energies are taken to zero width. It was relaxed on 3×3×1 k-points, and its energy is on 5×5×1. Each final structure was run with and without spin, on the coarser mesh, unless it had closed shells and a gap of over 0.4 eV, and the lower state kept. HSE06 and PBEsol repeated the main sites as single points on r²SCAN's structures, at 400 and 400 eV. The structures were scaled by 0.999 for PBEsol, which brings the pure host to that functional's own volume. HSE06 began from r²SCAN's spin, at the one k-point (¼, ¼, ¼) and with a coarser grid for the orbitals, and its energies add r²SCAN's change from those to its own mesh and grid. There is no spin–orbit coupling, and no vibration or temperature. Neighbours are listed out to 2.87 Å, or to 1.22 times the nearest one's distance if that is more. The clean fault's and the perfect crystal's values are from smaller cells, with their own meshes and cutoffs.", "known_errors": "No segregation energy has been checked against a measurement. Wider or longer cells moved ten guests' energies by 0.003 eV (3%) on average, and at most by 0.019. A search with about three times the starts, and harder shakes, changed one of 32 cases drawn at random by over 0.01 eV: an interstitial H, by 0.08. None of those guests had a lone pair. Any checks and tests that are quoted were made in another program, our DFT code, on like cells. On 33 cases in semiconductors, the two programs' segregation energies differed on average by 0.005 eV (2%) in r²SCAN and 0.004 (2%) in HSE06, and at most by 0.04 of 1.5 eV.", "doubts": ["Some of these results are doubtful; see the notes after them."], "segregation_energy_on_the_site_nearest_the_fault's_middle_eV": {"r2SCAN": 0.022, "HSE06": 0.01, "PBEsol": 0.018}, "agreement": "A method is within 0.01 of zero, so the sign is unsure. They span 0.012, or 72% of their mean size.", "lowest_site_near_the_fault": {"height_ang": -4.33, "segregation_energy_eV": {"r2SCAN": -0.011, "HSE06": -0.014, "PBEsol": -0.01}}, "sites": [{"height_ang": -1.19, "segregation_energy_eV": {"r2SCAN": 0.022, "HSE06": 0.01, "PBEsol": 0.018}, "r2SCAN": {"without_the_guest": {"stacking": "hexagonal", "neighbours_ang": "3 Si at 2.356, 1 Si at 2.374"}, "neighbours_ang": "3 Si at 2.086, 1 Si at 2.098", "move_off_the_site_ang": 0.0, "bader_charge_e": -1.2, "segregation_on_the_coarser_mesh_eV": 0.035}}, {"height_ang": -1.97, "segregation_energy_eV": {"r2SCAN": -0.01, "HSE06": -0.017, "PBEsol": -0.01}, "r2SCAN": {"without_the_guest": {"stacking": "cubic", "neighbours_ang": "4 Si at 2.356"}, "neighbours_ang": "1 Si at 2.074, 3 Si at 2.087", "move_off_the_site_ang": 0.0, "bader_charge_e": -1.2, "segregation_on_the_coarser_mesh_eV": 0.002}}, {"height_ang": -4.33, "segregation_energy_eV": {"r2SCAN": -0.011, "HSE06": -0.014, "PBEsol": -0.01}, "r2SCAN": {"without_the_guest": {"stacking": "cubic", "neighbours_ang": "4 Si at 2.355"}, "neighbours_ang": "1 Si at 2.078, 3 Si at 2.086", "move_off_the_site_ang": 0.0, "bader_charge_e": -1.1, "segregation_on_the_coarser_mesh_eV": -0.003}}, {"height_ang": -5.11, "segregation_energy_eV": {"r2SCAN": -0.011}, "r2SCAN": {"without_the_guest": {"stacking": "cubic", "neighbours_ang": "4 Si at 2.355"}, "neighbours_ang": "1 Si at 2.079, 3 Si at 2.086", "move_off_the_site_ang": 0.0, "bader_charge_e": -1.2, "segregation_on_the_coarser_mesh_eV": -0.005}}, {"height_ang": -7.47, "segregation_energy_eV": {"r2SCAN": -0.001}, "r2SCAN": {"without_the_guest": {"stacking": "cubic", "neighbours_ang": "4 Si at 2.355"}, "neighbours_ang": "1 Si at 2.078, 3 Si at 2.086", "move_off_the_site_ang": 0.0, "bader_charge_e": -1.2, "segregation_on_the_coarser_mesh_eV": 0.0}}, {"height_ang": 8.25, "role": "the reference", "stands_at_eV": 0.0, "r2SCAN": {"without_the_guest": {"stacking": "cubic", "neighbours_ang": "4 Si at 2.355"}, "neighbours_ang": "1 Si at 2.078, 3 Si at 2.086", "move_off_the_site_ang": 0.0, "bader_charge_e": -1.2}}], "relaxation_volume_at_the_reference_from_the_cell's_pressure_r2SCAN_ang3": -18.1, "clean_fault_r2SCAN": {"energy_mJ_per_m2": 19.0, "expansion_along_the_normal_ang": 0.017, "volume_for_each_site_ang3": 20.14}, "perfect_crystal_r2SCAN": {"space_group": "Fd-3m (227)", "unstrained_cell_to_which_the_indices_refer": {"a_ang": 5.44, "b_ang": 5.44, "c_ang": 5.44, "alpha": 90.0, "beta": 90.0, "gamma": 90.0}, "bulk_modulus_at_fixed_shape_and_sites_GPa": 98, "unstrained_gap_on_its_own_denser_mesh_eV": 0.78}, "structures_r2SCAN": {"about": "The atoms are those nearest the guest, in Å from it, with z along the fault's normal.", "cell_ang": [[11.54, -6.663, 0.0], [0.0, 13.325, 0.0], [0.0, 0.0, 37.723]], "at_a_height_of_-1.19_ang": ["B 0.000 0.000 0.000", "Si 1.702 0.981 -0.701", "Si 0.000 -1.965 -0.700", "Si -1.702 0.981 -0.701", "Si 0.001 0.000 2.098", "Si 1.894 1.093 -3.067", "Si -1.896 1.093 -3.066", "Si -0.001 -2.190 -3.066", "Si 1.894 3.262 -0.010", "Si -1.894 3.262 -0.010", "Si 3.773 0.008 -0.010", "Si 1.879 -3.273 -0.010", "Si -3.773 0.008 -0.010", "Si -1.879 -3.272 -0.010", "Si -1.875 1.082 3.105", "Si 1.876 1.083 3.105", "Si 0.000 -2.165 3.105"], "at_the_reference": ["B 0.000 0.000 0.000", "Si 0.001 0.001 2.078", "Si -1.703 0.985 -0.694", "Si 1.704 0.984 -0.693", "Si 0.001 -1.967 -0.694", "Si -1.874 -1.081 3.077", "Si 1.876 -1.082 3.077", "Si 0.001 2.165 3.077", "Si 1.896 1.094 -3.062", "Si -1.894 1.095 -3.063", "Si 0.001 -2.188 -3.063", "Si -1.876 -3.274 -0.011", "Si -3.773 0.012 -0.012", "Si 1.877 -3.274 -0.012", "Si -1.896 3.264 -0.012", "Si 1.898 3.263 -0.011", "Si 3.775 0.011 -0.012"]}, "notes_on_the_results": {"doubts": ["In HSE06 a structure had a closed gap at its one k-point."]}, "run_times": ["r²SCAN relaxation of the perfect crystal, in VASP (2 atoms): 40 s on 16 vCPUs (AMD EPYC).", "r²SCAN relaxation of a fault, with single points of it and of the perfect crystal, in VASP (24 atoms): 175 s on 32 vCPUs (Intel Xeon).", "a search of a guest's sites and forms on the learned potential PET-MAD (288 atoms): 145 s on 16 vCPUs (AMD EPYC).", "r²SCAN runs of the wide cell without a guest, in VASP, 2 runs (288 atoms): 3,035 to 7,131 s each on 32 vCPUs (AMD EPYC).", "r²SCAN relaxation and single point of a guest at one site, in VASP, 6 runs (288 atoms): 14,315 to 23,582 s each on 32 vCPUs (AMD EPYC, Intel Xeon).", "HSE06 single points on r²SCAN's structures, in VASP, 4 runs (288 atoms): 4,111 to 5,929 s each on 32 vCPUs (AMD EPYC).", "PBEsol search for the perfect crystal's volume, in VASP (2 atoms): 10 s on 16 vCPUs (Intel Xeon).", "PBEsol single points on r²SCAN's structures, in VASP, 4 runs (288 atoms): 7,769 to 8,955 s each on 32 vCPUs (AMD EPYC, Intel Xeon)."]}